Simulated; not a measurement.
{"material": "P4/mmm Ba₂Nb₅O₉(001) on Pnma BiCuS₂(001)", "family": "metals on semiconductors and insulators", "design": {"substrate": "BiCuS2", "film": "Ba2Nb5O9", "fit": 1}, "method": "One abrupt interface between two stoichiometric slabs in vacuum, at 0 K, with the film strained to the substrate. Indices are on the axes of each space group's standard setting. Each crystal was relaxed beforehand in r²SCAN+rVV10 in VASP. The learned potential PET-MAD ranked its faces and endings, and with D3 chose the arrangement, and but for magnetic metals and some other magnets set the film's thinning and inner displacements and each slab's far face, which DFT holds as they are. r²SCAN+rVV10 in our DFT code (PAW, 480 eV, dipole correction) relaxed up to 6 Å on each side of the interface, and the same atoms of each slab alone, for up to three pairs of endings. The values are those of the pair with the highest work of separation less the cost of its two cuts, which is the potential's less what the bare slabs gain in DFT. Band edges are those of the unstrained bulk crystals in HSE06, plus any spin–orbit shift, lined up by the atoms' potentials in each slab's middle, and followed to the interface along any field there. The spin–orbit shifts of BiCuS₂ are HSE06's own, on that build. They're how far the whole zone's edges move, against the mean potential, when the coupling is turned on.", "check_against_measurements": {"summary": "The barriers were compared with published measurements on 249 pairs, whatever face was measured and with a pair's two barriers related by its measured gap, and were 0.45 eV off for electrons and 0.53 for holes (root mean square), with the largest misses on wide gaps. Their differences between two substrates under one metal beat predicting none, though for electrons only narrowly without the gaps of over 5 eV, but those between two metals on one substrate didn't: they were 0.44 eV off against 0.38, though 70% of those measured at 0.2 eV or more had the right sign. The works were compared with those of 62 pairs, mostly from liquid drops on ceramics or glass and then raised by 28% (the median by which the solid metals' calculated surface energies exceed their liquids' measured surface tensions), and were 0.76 J/m² too high on average, most of all on nitrides, SiC and diamond, and their differences were worse than predicting none (1.04 against 0.54 J/m²). The dipole is unchecked. Where two metals' barriers were calculated to differ by 0.65 eV or more, the measured difference was typically a third of that, so a ranking of metals is the calculation's, and may not hold in real contacts. The 25 electron barriers that were calculated at 0.6 eV or less, with 1.5 eV or more for holes, were 0.5 eV too low on average. About a fifth of the library was added after this comparison: most of its magnets, ordered alloys and semimetals, every crystal of over 24 atoms, and those with Pr, Nd or a noble gas. Eleven electron barriers with those metals, seven of them Cr's, were then 0.77 eV off, or 0.43 without Cr on BN, which was 2.2 eV too low. Three more were stopped unfinished.", "properties": {"electron barrier": {"bar": "missed, with an error in a change of substrate of 0.63 eV, against a bar of 0.40 and 1.31 for predicting no change", "least_change_taken_as_resolved": "0.65 eV"}, "hole barrier": {"bar": "missed, with an error in a change of substrate of 0.80 eV, against a bar of 0.40 and 1.71 for predicting no change", "least_change_taken_as_resolved": "0.8 eV"}}, "failed": {"a barrier's change between two metals on one substrate": "an error of 0.44 eV, against a bar of 0.40 and 0.38 for predicting no change", "work of separation": "an error in a change of 1.04 J/m², against a bar of 0.45 and 0.54 for predicting no change"}}, "known_limit": "Against measurements of liquid metals on crystals with a gap, this method's works of separation did worse than predicting no change. They are those of ideal, clean faces, and can be many times the measured ones, above all on diamond, SiC and nitrides.", "warnings": ["Nothing tests how far the two crystals would react in time, or whether this interface could be grown. Other faces, endings or oxygen contents can give very different values."], "caution": "Some of these results are doubtful; see the notes after them.", "substrate": {"formula": "BiCuS2", "space_group": "Pnma", "lattice_lengths_A": [6.179, 3.892, 14.384], "face": "(001)", "cells_in_the_ending": 1, "outer_planes_before_relaxing": "CuS, S at 1.2 Å, Bi at 1.7 Å", "on_the_relaxed_bare_face": "each element's outermost atom lies at a depth of 0.0 Å for S, 0.7 Å for Cu and 1.7 Å for Bi", "hse06_gap_eV": 1.08, "r2scan_rvv10_gap_without_spin_orbit_coupling_eV": 0.73, "spin_orbit_coupling_included": true, "bare_ionisation_energy_eV": 6.0, "bare_electron_affinity_eV": 4.92}, "film": {"formula": "Ba2Nb5O9", "space_group": "P4/mmm", "lattice_lengths_A": [4.168, 4.168, 12.203], "face": "(001)", "cells_in_the_ending": 1, "outer_planes_before_relaxing": "BaO, NbO₂ at 2.1 Å", "on_the_relaxed_bare_face": "each element's outermost atom lies at a depth of 0.0 Å for O, 0.2 Å for Ba and 1.9 Å for Nb", "note": "The lattice lengths are the unstrained crystal's, and the bare levels the strained film's.", "bare_work_function_eV": 1.66}, "fit": "4 cells of Ba₂Nb₅O₉(001) on 3 of BiCuS₂(001), with [110] along [100], in 72.1 Å² and 160 atoms; the film is strained by +4.8% and −1.0% in the plane and −1.1% along its normal", "values": {"electron_barrier_eV": null, "hole_barrier_eV": null, "work_of_separation_J_per_m2": 1.03, "shortest_distance_across_A": 3.05, "interface_dipole_eV": null}, "standard_errors": {"electron_barrier_eV": null, "hole_barrier_eV": null, "interface_dipole_eV": null}, "definitions": {"electron_barrier_eV": "The substrate's conduction edge less the Fermi level.", "hole_barrier_eV": "The Fermi level less the substrate's valence edge.", "work_of_separation_J_per_m2": "The energy to part the interface into two relaxed slabs, with the film still strained.", "shortest_distance_across_A": "The shortest distance between an atom of the substrate and one of the film.", "interface_dipole_eV": "How far joining raises the film's levels against the substrate's, from where a common vacuum level puts them.", "standard_errors": "Rough allowances for tied endings, a field in a slab, charge in r²SCAN's bands or a semimetal's gap on the k-mesh. They aren't statistical, and leave out the method's own error."}, "search": ["the learned potential PET-MAD, with D3's dispersion, relaxed 32 placings of 2 pairs of endings, and has a work of separation of 1.30 J/m² for this one", "BiCuS₂ ends, before relaxing and in one cell of its face, in CuS, S at 1.2 Å, Bi at 1.7 Å", "Ba₂Nb₅O₉ ends, before relaxing and in one cell of its face, in BaO, NbO₂ at 2.1 Å"], "other_endings": null, "bonding": "shortest distance across 3.05 Å (Ba–S, the film's atom first); contacts within 1.17 times their covalent radii and 0.7 Å of both atoms' shortest: Ba–S 11.1 per nm² at 3.05–3.67 Å, Ba–Cu 4.2 per nm² at 3.48–3.75 Å", "structure": {"cell_A": [[0.0, 6.179, 0.0], [-11.675, 0.0, 0.0], [0.0, 0.0, 53.76]], "symbols": "S Cu S Bi Bi S Cu S S Cu S Bi Bi S Cu S S Cu S Bi Bi S Cu S S Cu S Bi Bi S Cu S S Cu S Bi Bi S Cu S S Cu S Bi Bi S Cu S S Cu S Bi Bi S Cu S S Cu S Bi Bi S Cu S S Cu S Bi Bi S Cu S S Cu S Bi Bi S Cu S S Cu S Bi Bi S Cu S S Cu S Bi Bi S Cu S O O Nb Nb Nb O Nb O O Ba O Nb O O O Ba O O Nb Nb Nb O Nb O O Ba O Nb O O O Ba O O Nb Nb Nb O Nb O O Ba O Nb O O O Ba O O Nb Nb Nb O Nb O O Ba O Nb O O O Ba", "substrate_atoms": 96, "positions_from_the_learned_potential_A": [[-4.86, 5.33, 7.08], [-4.86, 1.26, 7.78], [-6.81, 2.24, 8.26], [-6.81, 4.76, 8.78], [-4.87, 1.47, 10.76], [-4.86, 3.98, 11.23], [-6.81, 4.66, 12.3], [-6.81, 0.75, 12.41], [-6.81, 3.84, 14.43], [-6.81, 1.57, 14.54], [-4.86, 0.85, 15.59], [-4.86, 4.52, 16.12], [-6.81, 1.66, 17.9], [-6.81, 5.32, 18.44], [-4.86, 4.61, 19.49], [-4.86, 2.34, 19.6], [-4.86, 5.42, 21.62], [-4.86, 1.52, 21.73], [-6.81, 2.24, 22.78], [-6.81, 4.75, 23.32], [-4.86, 1.43, 25.1], [-4.86, 3.94, 25.63], [-6.81, 4.66, 26.68], [-6.81, 0.75, 26.79], [-6.81, 3.84, 28.81], [-6.81, 1.57, 28.93], [-4.87, 0.95, 30.12], [-4.87, 4.53, 30.45], [-6.82, 1.82, 32.18], [-6.79, 5.7, 33.46], [-4.87, 4.6, 33.24], [-4.87, 2.48, 33.92], [-0.97, 5.33, 7.08], [-0.97, 1.26, 7.78], [-2.92, 2.24, 8.26], [-2.92, 4.76, 8.78], [-0.98, 1.47, 10.76], [-0.97, 3.98, 11.23], [-2.92, 4.66, 12.3], [-2.92, 0.75, 12.41], [-2.92, 3.84, 14.43], [-2.92, 1.57, 14.54], [-0.97, 0.85, 15.59], [-0.97, 4.52, 16.12], [-2.92, 1.66, 17.9], [-2.92, 5.32, 18.44], [-0.97, 4.61, 19.49], [-0.97, 2.34, 19.6], [-0.97, 5.42, 21.62], [-0.97, 1.52, 21.73], [-2.92, 2.24, 22.78], [-2.92, 4.75, 23.32], [-0.97, 1.43, 25.1], [-0.97, 3.94, 25.63], [-2.92, 4.66, 26.68], [-2.92, 0.75, 26.79], [-2.92, 3.84, 28.81], [-2.92, 1.57, 28.93], [-1.0, 0.9, 30.05], [-0.98, 4.52, 30.47], [-2.91, 1.82, 32.18], [-2.95, 5.7, 33.46], [-1.04, 4.65, 33.34], [-0.88, 2.52, 33.94], [-8.76, 5.33, 7.08], [-8.75, 1.26, 7.78], [-10.7, 2.24, 8.26], [-10.7, 4.76, 8.78], [-8.76, 1.47, 10.76], [-8.76, 3.98, 11.23], [-10.7, 4.66, 12.3], [-10.7, 0.75, 12.41], [-10.7, 3.84, 14.43], [-10.7, 1.57, 14.54], [-8.76, 0.85, 15.59], [-8.76, 4.52, 16.12], [-10.7, 1.66, 17.9], [-10.7, 5.32, 18.44], [-8.76, 4.61, 19.49], [-8.76, 2.34, 19.6], [-8.76, 5.42, 21.62], [-8.76, 1.52, 21.73], [-10.7, 2.24, 22.78], [-10.7, 4.75, 23.32], [-8.76, 1.43, 25.1], [-8.76, 3.94, 25.63], [-10.7, 4.66, 26.68], [-10.7, 0.75, 26.79], [-10.7, 3.84, 28.81], [-10.7, 1.57, 28.93], [-8.74, 0.9, 30.05], [-8.75, 4.52, 30.47], [-10.7, 1.8, 32.15], [-10.71, 5.58, 33.13], [-8.71, 4.65, 33.33], [-8.85, 2.52, 33.93], [-6.33, 2.25, 46.68], [-9.25, 2.25, 46.68], [-7.78, 3.8, 46.56], [-6.32, 2.24, 44.64], [-9.25, 2.25, 44.64], [-7.79, 0.7, 44.55], [-7.79, 3.79, 42.62], [-6.33, 2.25, 42.49], [-9.25, 2.24, 42.49], [-7.8, 0.8, 40.65], [-7.81, 3.68, 40.48], [-7.81, 4.03, 38.54], [-6.28, 2.22, 38.58], [-9.3, 2.25, 38.5], [-7.68, 3.68, 36.7], [-7.68, 0.98, 36.32], [-0.49, 2.25, 46.68], [-3.41, 2.25, 46.68], [-1.95, 3.8, 46.56], [-0.49, 2.24, 44.64], [-3.41, 2.25, 44.64], [-1.95, 0.7, 44.55], [-1.95, 3.79, 42.62], [-0.49, 2.25, 42.49], [-3.41, 2.24, 42.49], [-1.94, 0.8, 40.65], [-1.94, 3.68, 40.48], [-1.93, 4.03, 38.54], [-0.45, 2.24, 38.5], [-3.47, 2.22, 38.58], [-2.07, 3.68, 36.7], [-2.04, 0.97, 36.32], [-9.25, 5.34, 46.68], [-0.49, 5.33, 46.68], [-10.7, 0.71, 46.56], [-9.24, 5.33, 44.64], [-0.49, 5.34, 44.64], [-10.71, 3.79, 44.55], [-10.71, 0.7, 42.62], [-9.25, 5.34, 42.49], [-0.49, 5.33, 42.49], [-10.71, 3.88, 40.64], [-10.71, 0.63, 40.45], [-10.71, 0.94, 38.49], [-9.2, 5.33, 38.54], [-0.53, 5.31, 38.54], [-10.71, 0.51, 36.66], [-10.69, 4.06, 36.26], [-3.41, 5.34, 46.68], [-6.33, 5.33, 46.68], [-4.87, 0.71, 46.56], [-3.4, 5.33, 44.64], [-6.33, 5.34, 44.64], [-4.87, 3.79, 44.55], [-4.87, 0.7, 42.62], [-3.41, 5.34, 42.49], [-6.33, 5.33, 42.49], [-4.87, 3.89, 40.67], [-4.87, 0.61, 40.5], [-4.87, 0.93, 38.57], [-3.36, 5.32, 38.62], [-6.38, 5.32, 38.62], [-4.87, 0.53, 36.73], [-4.87, 4.1, 36.53]], "relaxed_positions_A": [[-4.86, 5.33, 7.08], [-4.86, 1.26, 7.78], [-6.81, 2.24, 8.26], [-6.81, 4.76, 8.78], [-4.87, 1.47, 10.76], [-4.86, 3.98, 11.23], [-6.81, 4.66, 12.3], [-6.81, 0.75, 12.41], [-6.81, 3.84, 14.43], [-6.81, 1.57, 14.54], [-4.86, 0.85, 15.59], [-4.86, 4.52, 16.12], [-6.81, 1.66, 17.9], [-6.81, 5.32, 18.44], [-4.86, 4.61, 19.49], [-4.86, 2.34, 19.6], [-4.86, 5.42, 21.62], [-4.86, 1.52, 21.73], [-6.81, 2.24, 22.78], [-6.81, 4.75, 23.32], [-4.86, 1.43, 25.1], [-4.86, 3.94, 25.63], [-6.81, 4.66, 26.68], [-6.81, 0.75, 26.79], [-6.81, 3.84, 28.81], [-6.81, 1.57, 28.93], [-4.86, 1.2, 30.23], [-4.86, 4.59, 30.43], [-6.77, 1.85, 32.22], [-6.79, 5.54, 33.17], [-4.86, 4.43, 33.21], [-4.86, 2.32, 34.02], [-0.97, 5.33, 7.08], [-0.97, 1.26, 7.78], [-2.92, 2.24, 8.26], [-2.92, 4.76, 8.78], [-0.98, 1.47, 10.76], [-0.97, 3.98, 11.23], [-2.92, 4.66, 12.3], [-2.92, 0.75, 12.41], [-2.92, 3.84, 14.43], [-2.92, 1.57, 14.54], [-0.97, 0.85, 15.59], [-0.97, 4.52, 16.12], [-2.92, 1.66, 17.9], [-2.92, 5.32, 18.44], [-0.97, 4.61, 19.49], [-0.97, 2.34, 19.6], [-0.97, 5.42, 21.62], [-0.97, 1.52, 21.73], [-2.92, 2.24, 22.78], [-2.92, 4.75, 23.32], [-0.97, 1.43, 25.1], [-0.97, 3.94, 25.63], [-2.92, 4.66, 26.68], [-2.92, 0.75, 26.79], [-2.92, 3.84, 28.81], [-2.92, 1.57, 28.93], [-0.98, 0.95, 30.09], [-0.99, 4.52, 30.46], [-2.94, 1.86, 32.21], [-2.93, 5.53, 33.15], [-1.0, 4.52, 33.38], [-0.93, 2.4, 34.09], [-8.76, 5.33, 7.08], [-8.75, 1.26, 7.78], [-10.7, 2.24, 8.26], [-10.7, 4.76, 8.78], [-8.76, 1.47, 10.76], [-8.76, 3.98, 11.23], [-10.7, 4.66, 12.3], [-10.7, 0.75, 12.41], [-10.7, 3.84, 14.43], [-10.7, 1.57, 14.54], [-8.76, 0.85, 15.59], [-8.76, 4.52, 16.12], [-10.7, 1.66, 17.9], [-10.7, 5.32, 18.44], [-8.76, 4.61, 19.49], [-8.76, 2.34, 19.6], [-8.76, 5.42, 21.62], [-8.76, 1.52, 21.73], [-10.7, 2.24, 22.78], [-10.7, 4.75, 23.32], [-8.76, 1.43, 25.1], [-8.76, 3.94, 25.63], [-10.7, 4.66, 26.68], [-10.7, 0.75, 26.79], [-10.7, 3.84, 28.81], [-10.7, 1.57, 28.93], [-8.75, 0.93, 30.07], [-8.74, 4.52, 30.45], [-10.7, 1.72, 32.38], [-10.7, 5.48, 33.28], [-8.72, 4.52, 33.38], [-8.79, 2.41, 34.08], [-6.32, 2.33, 46.69], [-9.24, 2.33, 46.69], [-7.77, 3.88, 46.57], [-6.31, 2.32, 44.65], [-9.24, 2.33, 44.65], [-7.78, 0.78, 44.56], [-7.78, 3.87, 42.63], [-6.32, 2.33, 42.5], [-9.24, 2.33, 42.5], [-7.78, 0.73, 40.63], [-7.78, 3.89, 40.51], [-7.79, 3.72, 38.54], [-6.35, 2.31, 38.52], [-9.18, 2.32, 38.51], [-7.7, 4.1, 36.71], [-7.7, 0.56, 36.42], [-0.48, 2.33, 46.69], [-3.4, 2.33, 46.69], [-1.94, 3.88, 46.57], [-0.47, 2.32, 44.65], [-3.4, 2.33, 44.65], [-1.94, 0.78, 44.56], [-1.94, 3.87, 42.63], [-0.48, 2.33, 42.5], [-3.4, 2.33, 42.5], [-1.93, 0.72, 40.63], [-1.93, 3.89, 40.51], [-1.93, 3.72, 38.54], [-0.54, 2.32, 38.51], [-3.37, 2.31, 38.52], [-2.02, 4.1, 36.71], [-2.02, 0.56, 36.43], [-9.23, 5.42, 46.69], [-0.48, 5.42, 46.69], [-10.69, 0.79, 46.57], [-9.23, 5.41, 44.65], [-0.48, 5.42, 44.65], [-10.7, 3.87, 44.56], [-10.7, 0.79, 42.63], [-9.24, 5.42, 42.5], [-0.48, 5.42, 42.5], [-10.7, 3.79, 40.63], [-10.7, 0.86, 40.5], [-10.7, 0.58, 38.52], [-9.29, 5.38, 38.58], [-0.43, 5.38, 38.58], [-10.69, 0.86, 36.68], [-10.7, 3.6, 36.43], [-3.4, 5.42, 46.69], [-6.32, 5.42, 46.69], [-4.85, 0.79, 46.57], [-3.39, 5.41, 44.65], [-6.32, 5.42, 44.65], [-4.86, 3.87, 44.56], [-4.86, 0.79, 42.63], [-3.4, 5.42, 42.5], [-6.32, 5.42, 42.5], [-4.86, 3.82, 40.65], [-4.86, 0.87, 40.55], [-4.86, 0.65, 38.58], [-3.45, 5.42, 38.67], [-6.27, 5.42, 38.67], [-4.86, 0.64, 36.7], [-4.86, 3.87, 36.64]], "largest_force_eV_per_A": 0.033}, "notes_on_the_results": {"warnings": ["The Fermi level has reached r²SCAN's own conduction band, whose carriers hold it back, so the barriers are less sure. The edges are read just behind the relaxed atoms.", "The comparison with measurements had no search of the whole zone, and took every spin–orbit shift from r²SCAN, so it doesn't test how the edges of BiCuS₂ are found here."], "why_null": "Values of electron_barrier_eV, hole_barrier_eV, interface_dipole_eV and other_endings that aren't known to be sound are left out."}, "run_times": ["structure search with the learned potential PET-MAD and D3 (160 atoms): 339 s on 16 vCPUs (AMD EPYC).", "r²SCAN+rVV10 potentials and edges of a bulk crystal in our DFT code (16 atoms): 9 s on 16 vCPUs (AMD EPYC).", "HSE06 band edges of a bulk crystal in our DFT code (16 atoms): 8 s on 60 vCPUs (AMD EPYC).", "r²SCAN+rVV10 relaxation of a slab in our DFT code, 3 runs (96 to 160 atoms): 160 to 3,681 s each on 16 vCPUs (AMD EPYC, Intel Xeon).", "r²SCAN+rVV10 single point of a slab in our DFT code (160 atoms): 499 s on 60 vCPUs (Intel Xeon).", "r²SCAN+rVV10 single point of a slab in our DFT code (96 atoms): 366 s on 16 vCPUs (Intel Xeon).", "r²SCAN+rVV10 relaxation of a slab in our DFT code, 5 runs (64 to 160 atoms): 333 to 23,285 s each on 16 vCPUs (Intel Xeon).", "r²SCAN+rVV10 single point of a slab in our DFT code, 2 runs (64 atoms): 466 s each on 16 vCPUs (Intel Xeon).", "r²SCAN+rVV10 single point of a slab in our DFT code (160 atoms): 2,122 s on 60 vCPUs (Intel Xeon).", "HSE06 band edges of BiCuS₂, at listed points and over the zone, in our DFT code (16 atoms): 25 s on 16 vCPUs (AMD EPYC).", "HSE06 band edges of BiCuS₂ over the zone, without and with spin–orbit coupling, each started from r²SCAN, in our DFT code (16 atoms): 782 s on 16 vCPUs (Intel Xeon)."]}